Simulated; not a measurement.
{"reaction": "AlH(CH3)2 + Si(CH3)3(N(CH3)2) → Al(N(CH3)2)(CH3)2 + SiH(CH3)3", "what": "Exchange of ligands in the gas: H on Al changes places with N(CH3)2 on the Si of Si(CH3)3(N(CH3)2).", "about": "One reaction of two uncharged molecules in the gas. The first is a precursor for atomic layer or chemical vapour deposition, a fragment of one or the product of its earlier exchanges, and the other a co-reactant, etchant, by-product or radical that it may meet. Such reactions run where doses overlap, and are only analogues of those on a surface. The reaction was listed by rule, so the same pair may react faster in another way, and its molecules may never have been made. Each is taken as a monomer, though some, such as BH3 and many of Al's, dimerise. Formulas show which atoms are joined, and no multiple bonds.", "method": {"program": "PySCF 2.15.1, in Gaussian basis sets with density fitting. Elements beyond Kr have scalar-relativistic core potentials, and lighter ones no relativity.", "search": "The learned potential OrbMol-v2 searched each molecule's shapes, conformers and spins. It sought the path from random guesses with the bonds half made, and by drawing the free molecules together, and followed each saddle down on both sides. Isomers of one complex are taken to interconvert freely.", "structures": "The lowest few forms of each molecule and the lowest path's saddles were relaxed in ωB97X-D3(BJ), in def2-TZVP with def2-SVP on C and H. So were that path's intermediates, and the reactants' complex and the deepest one where the potential binds them by over 34 kJ/mol, in one whole spin. That functional also gave the harmonic vibrations (by finite differences), the dipoles, the Mayer bond orders and the Hirshfeld charges, whose free atoms are spherical, spin-restricted Hartree–Fock ones.", "energies": "Single points on those structures in def2-TZVPD, with no counterpoise correction. ωB97M-V is the main method, and each molecule has the spin that is lowest in it. Open shells are unrestricted, and so is a singlet saddle, pair's complex or molecule with a partly filled d shell, where ωB97X-D3(BJ) finds that lower. Those states were tested for stability only in that functional, from which the others start. The d⁰ molecules of Cr, Ru and Os were tested too, unless a doubt says otherwise, but are taken as open shells only where all four functionals prefer that by 8 kJ/mol or more, since exact exchange favours it. Other singlet molecules are restricted and untested. r²SCAN has no exact exchange, and usually puts barriers too low. Spin–orbit coupling is left out, but for the levels of free O, OH and halogen atoms, which are from separate first-order PBE0 runs in our DFT code.", "CCSD(T)": "On restricted Hartree–Fock orbitals with a frozen core, in def2-TZVPP, plus MP2's change on going to def2-QZVPP. It isn't extrapolated to a complete basis. Transition metals' outer s and p shells, and the d shells of Ga to Br and In to I, are correlated in these valence bases with no counterpoise correction, which overbinds their saddles and complexes (by up to 26 kJ/mol, or 39%, in a few tests in MP2).", "thermal_terms": "Ideal gases at 1 bar, of rigid rotors with unscaled harmonic vibrations, each in one conformer. The entropy of modes under about 100 cm⁻¹ is damped by Grimme's formula. All the methods share these terms.", "rates": "Transition-state theory from the free reactants over each saddle, with Eckart's tunnelling. That is in series with their meeting, as hard spheres 5 Å across, and with the products' parting, by detailed balance with such a meeting (or for a single product, with its falling apart at kT/h). They're forward rates, in the limit of high pressure, with any complex in a steady state. An error of 10 kJ/mol changes one eightfold at 300 °C. The shared entropies' error can be tenfold too, and isn't in the spread."}, "known_errors": ["Against measurements on small molecules, ωB97M-V missed three of our five marks. Its reaction enthalpies are off by 7 kJ/mol on average (8%) in 27 cases with no transition metal, which passed, and by 20 (24%) in 14 with one, which missed. Its 16 rates of abstraction are off threefold on average, which passed. Its 12 other rates are off twentyfold, and their changes between like cases by 106%, which missed. The worst are its only two of transition metals: Ti(NMe2)4 with NH3 is ten million times too slow, for no known reason, and Fe(CO)4 with H2, which changes spin, 20,000 times too fast. Its 20 activation energies are off by 7 kJ/mol (42%), which missed. In that order CCSD(T), which lacks that Ti case, is off by 6%, 16%, elevenfold, eightfold and 21%. Four more cases have no calculated rate. Nearly all the rates are of silanes and germanes, and none is of Mo, W, Ru, Rh or Ir, nor of an exchange between centres, a silylation, an addition to an oxo or a transfer of O.", "In 47 random cases with a rate, most of them small, a separate search from other random starts gave one over ten times higher in 1 (2%), by 300,000 times, and over ten times lower in 2.", "DFT refines only the potential's lowest saddle for a stage, unless that fails. "], "molecules": {"AlH(CH3)2": {"spin": "singlet", "reacting_bonds": ["Al–H 1.59 Å, order 0.94"], "charges_e": ["Al +0.55"], "dipole_D": 0.75, "symmetry_number": 2}, "Si(CH3)3(N(CH3)2)": {"spin": "singlet", "reacting_bonds": ["Si–N 1.74 Å, order 1.07"], "charges_e": ["Si +0.41"], "dipole_D": 0.31, "symmetry_number": 1}, "Al(N(CH3)2)(CH3)2": {"spin": "singlet", "reacting_bonds": ["Al–N 1.78 Å, order 1.14"], "charges_e": ["Al +0.57"], "dipole_D": 0.17, "symmetry_number": 2}, "SiH(CH3)3": {"spin": "singlet", "reacting_bonds": ["Si–H 1.49 Å, order 0.94"], "charges_e": ["Si +0.36"], "dipole_D": 0.64, "symmetry_number": 3}}, "reaction_enthalpy_at_298_K_kJ_mol": {"ωB97M-V": -38.0, "PW6B95-D3(BJ)": -42.4, "PBE0-D3(BJ)": -40.4, "r²SCAN-D4": -44.2, "CCSD(T)": -41.5, "range": "6.2 kJ/mol, 15% of their mean size", "signs": "agree"}, "of_which_zero_point_kJ_mol": 5.7, "reaction_entropy_at_298_K_J_mol_K": -17.3, "ωB97M-V_reaction_free_energy_at_1_bar_kJ_mol": {"100 °C": -31.9, "200 °C": -30.5, "300 °C": -29.2, "400 °C": -27.8}, "paths": [{"whole_spin": "singlet", "tries": 128, "path": "The lowest found. A lower one may exist.", "stages": [{"saddle_between": "the reactants' complex and the products' complex, by descents on the potential, whose saddle is like this one", "imaginary_mode_cm-1": "117i", "enthalpy_over_the_free_reactants_at_298_K_kJ_mol": {"ωB97M-V": -11.8, "PW6B95-D3(BJ)": -20.6, "PBE0-D3(BJ)": -19.4, "r²SCAN-D4": -20.9, "range": "9.1 kJ/mol, 50% of their mean size", "signs": "agree"}, "of_which_zero_point_kJ_mol": 14.8, "entropy_at_298_K_J_mol_K": -217.1, "parting": ["Al–H 1.75 Å, order 0.38", "Si–N 2.21 Å, order 0.43"], "forming": ["Al–N 1.89 Å, order 0.71", "Si–H 1.63 Å, order 0.55"], "other_bonds_between_the_two": ["Al–Si 2.77 Å, order 0.19"], "charge_on_the_first_reactants_atoms_e": -0.02, "structure_Å": "Al 0.00 0.00 0.00; C -1.35 0.16 -1.41; H -2.05 1.01 -1.29; H -0.86 0.28 -2.39; H -1.97 -0.75 -1.47; C 1.69 -0.90 -0.40; H 2.28 -1.19 0.49; H 2.34 -0.26 -1.02; H 1.51 -1.82 -0.99; H -0.63 -0.86 1.39; C 1.34 1.37 1.99; H 1.54 0.36 2.38; H 2.18 1.65 1.33; H 1.33 2.07 2.85; N 0.06 1.40 1.27; C -0.28 2.76 0.90; H 0.57 3.27 0.41; H -0.56 3.36 1.79; H -1.13 2.78 0.20; Si -1.42 0.17 2.38; C -2.12 -1.43 3.15; H -2.90 -1.21 3.90; H -1.33 -2.01 3.65; H -2.56 -2.08 2.37; C -2.92 0.91 1.55; H -2.80 1.92 1.14; H -3.71 0.94 2.32; H -3.28 0.25 0.74; C -0.91 1.07 3.96; H -1.74 0.96 4.66; H -0.03 0.61 4.43; H -0.71 2.14 3.82"}], "lowest_complexes_found": [{"what": "the reactants' complex", "enthalpy_over_the_free_reactants_at_298_K_kJ_mol": {"ωB97M-V": -110.9, "PW6B95-D3(BJ)": -109.8, "PBE0-D3(BJ)": -107.5, "r²SCAN-D4": -109.1, "range": "3.4 kJ/mol, 3% of their mean size", "signs": "agree"}, "entropy_at_298_K_J_mol_K": -212.7, "parting": ["Al–H 1.61 Å, order 0.92", "Si–N 1.82 Å, order 0.84"], "forming": ["Al–N 2.07 Å, order 0.45", "Si–H 3.15 Å, order 0.03"], "charge_on_the_first_reactants_atoms_e": -0.32}]}], "rates": {"°C": [100, 200, 300, 400], "log10_rate_constant_cm3_per_molecule_and_s": {"ωB97M-V": [-16.0, -16.2, -16.2, -16.2], "PW6B95-D3(BJ)": [-14.8, -15.2, -15.4, -15.5], "PBE0-D3(BJ)": [-15.0, -15.3, -15.5, -15.6], "r²SCAN-D4": [-14.8, -15.2, -15.4, -15.5], "range": [1.2, 1.0, 0.8, 0.7]}, "ωB97M-V_log10_chance_per_collision": [-6.6, -6.8, -6.8, -6.9], "ωB97M-V_limited_at_300_°C_by": "a saddle", "ωB97M-V_tunnelling_factor_at_the_highest_saddle": [1.0, 1.0, 1.0, 1.0]}, "doubts": ["Some of these results are doubtful; see the notes after them."], "notes_on_the_results": {"doubts": ["Its highest saddle lies below the free reactants in electronic energy, where transition-state theory overstates the rate. No barrier was sought on the way into the complex before it."]}, "run_times": ["search over shapes, conformers and spins, with the learned potential OrbMol-v2, 4 runs (10 to 22 atoms): 15 to 74 s each on 4 vCPUs (AMD EPYC, Intel Xeon).", "ωB97X-D3(BJ) relaxations and vibrations, and single points in four functionals, in PySCF, 2 runs (10 to 14 atoms): 106 to 213 s each on 4 vCPUs (AMD EPYC).", "ωB97X-D3(BJ) relaxations and vibrations, and single points in four functionals, in PySCF, 2 runs (18 to 22 atoms): 494 to 660 s each on 8 vCPUs (AMD EPYC, Intel Xeon).", "search for a reaction's path, with the learned potential OrbMol-v2, 2 runs (32 atoms): 1,412 to 1,899 s each on 16 vCPUs (AMD EPYC).", "ωB97X-D3(BJ) saddle search and vibrations, and single points in four functionals, in PySCF (32 atoms): 2,893 s on 16 vCPUs (AMD EPYC).", "ωB97X-D3(BJ) relaxation of a complex, its vibrations, and single points in four functionals, in PySCF (32 atoms): 4,039 s on 16 vCPUs (AMD EPYC).", "CCSD(T) in a triple-zeta basis, and MP2 in that and a quadruple-zeta one, in PySCF (10 atoms): 158 s on 4 vCPUs (AMD EPYC).", "CCSD(T) in a triple-zeta basis, and MP2 in that and a quadruple-zeta one, in PySCF (22 atoms): 2,165 s on 32 vCPUs (AMD EPYC).", "CCSD(T) in a triple-zeta basis, and MP2 in that and a quadruple-zeta one, in PySCF (18 atoms): 1,502 s on 16 vCPUs (AMD EPYC).", "CCSD(T) in a triple-zeta basis, and MP2 in that and a quadruple-zeta one, in PySCF (14 atoms): 525 s on 8 vCPUs (Intel Xeon)."]}